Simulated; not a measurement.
{"material": "Pm-3n W(110) on P-31m SrSb₂O₆(10-11)", "family": "metals on semiconductors and insulators", "design": {"substrate": "SrSb2O6", "film": "W Pm-3n", "fit": 1}, "method": "One abrupt interface between two stoichiometric slabs in vacuum, at 0 K, with the film strained to the substrate. Indices are on the axes of each space group's standard setting. Each crystal was relaxed beforehand in r²SCAN+rVV10 in VASP. The learned potential PET-MAD ranked its faces and endings, and with D3 chose the arrangement, and but for magnetic metals and some other magnets set the film's thinning and inner displacements and each slab's far face, which DFT holds as they are. r²SCAN+rVV10 in our DFT code (PAW, 480 eV, dipole correction) relaxed up to 6 Å on each side of the interface, and the same atoms of each slab alone, for up to three pairs of endings. The values are those of the pair with the highest work of separation less the cost of its two cuts, which is the potential's less what the bare slabs gain in DFT. Band edges are those of the unstrained bulk crystals in HSE06, plus any spin–orbit shift from r²SCAN in VASP, lined up by the atoms' potentials in each slab's middle, and followed to the interface along any field there.", "check_against_measurements": {"summary": "The barriers were compared with published measurements on 249 pairs, whatever face was measured and with a pair's two barriers related by its measured gap, and were 0.45 eV off for electrons and 0.53 for holes (root mean square), with the largest misses on wide gaps. Their differences between two substrates under one metal beat predicting none, though for electrons only narrowly without the gaps of over 5 eV, but those between two metals on one substrate didn't: they were 0.44 eV off against 0.38, though 70% of those measured at 0.2 eV or more had the right sign. The works were compared with those of 62 pairs, mostly from liquid drops on ceramics or glass and then raised by 28% (the median by which the solid metals' calculated surface energies exceed their liquids' measured surface tensions), and were 0.76 J/m² too high on average, most of all on nitrides, SiC and diamond, and their differences were worse than predicting none (1.04 against 0.54 J/m²). The dipole is unchecked. Where two metals' barriers were calculated to differ by 0.65 eV or more, the measured difference was typically a third of that, so a ranking of metals is the calculation's, and may not hold in real contacts. The 25 electron barriers that were calculated at 0.6 eV or less, with 1.5 eV or more for holes, were 0.5 eV too low on average. About a fifth of the library was added after this comparison: most of its magnets, ordered alloys and semimetals, every crystal of over 24 atoms, and those with Pr, Nd or a noble gas. Eleven electron barriers with those metals, seven of them Cr's, were then 0.77 eV off, or 0.43 without Cr on BN, which was 2.2 eV too low. Three more were stopped unfinished.", "properties": {"electron barrier": {"bar": "missed, with an error in a change of substrate of 0.63 eV, against a bar of 0.40 and 1.31 for predicting no change", "least_change_taken_as_resolved": "0.65 eV"}, "hole barrier": {"bar": "missed, with an error in a change of substrate of 0.80 eV, against a bar of 0.40 and 1.71 for predicting no change", "least_change_taken_as_resolved": "0.8 eV"}}, "failed": {"a barrier's change between two metals on one substrate": "an error of 0.44 eV, against a bar of 0.40 and 0.38 for predicting no change", "work of separation": "an error in a change of 1.04 J/m², against a bar of 0.45 and 0.54 for predicting no change"}}, "known_limit": "Against measurements of liquid metals on crystals with a gap, this method's works of separation did worse than predicting no change. They are those of ideal, clean faces, and can be many times the measured ones, above all on diamond, SiC and nitrides.", "warnings": ["Nothing tests how far the two crystals would react in time, or whether this interface could be grown. Other faces, endings or oxygen contents can give very different values."], "caution": "Some of these results are doubtful; see the notes after them.", "substrate": {"formula": "SrSb2O6", "space_group": "P-31m", "lattice_lengths_A": [5.286, 5.286, 5.347], "face": "(10-11)", "cells_in_the_ending": 1, "outer_planes_before_relaxing": "O₂, SbO at 0.7 Å, SrO at 1.3 Å, Sb at 1.7 Å", "on_the_relaxed_bare_face": "each element's outermost atom lies at a depth of 0.0 Å for O, 0.7 Å for Sb and 1.0 Å for Sr", "hse06_gap_eV": 4.86, "r2scan_rvv10_gap_without_spin_orbit_coupling_eV": 3.7, "spin_orbit_coupling_included": true, "bare_ionisation_energy_eV": 8.78, "bare_electron_affinity_eV": 3.93}, "film": {"formula": "W", "space_group": "Pm-3n", "lattice_lengths_A": [5.037, 5.037, 5.037], "face": "(110)", "cells_in_the_ending": 1, "outer_planes_before_relaxing": "W, W₂ at 0.9 Å, W₂ at 1.8 Å, W₂ at 2.7 Å (the cut goes through a plane of W₂, and leaves it partly filled, with W)", "note": "The lattice lengths are the unstrained crystal's, and the bare levels the strained film's.", "bare_work_function_eV": 4.11}, "fit": "2 cells of W(110) on 2 of SrSb₂O₆(10-11), with [001] along [1-210], in 74.4 Å² and 172 atoms; the film is strained by +4.9% and −1.2% in the plane and −0.8% along its normal", "values": {"electron_barrier_eV": 1.13, "hole_barrier_eV": 3.73, "work_of_separation_J_per_m2": 3.89, "shortest_distance_across_A": 1.77, "interface_dipole_eV": -0.94}, "standard_errors": {"work_of_separation_J_per_m2": 0.23, "electron_barrier_eV": 0.29, "hole_barrier_eV": 0.29, "interface_dipole_eV": 0.54, "shortest_distance_across_A": 0.07}, "definitions": {"electron_barrier_eV": "The substrate's conduction edge less the Fermi level.", "hole_barrier_eV": "The Fermi level less the substrate's valence edge.", "work_of_separation_J_per_m2": "The energy to part the interface into two relaxed slabs, with the film still strained.", "shortest_distance_across_A": "The shortest distance between an atom of the substrate and one of the film.", "interface_dipole_eV": "How far joining raises the film's levels against the substrate's, from where a common vacuum level puts them.", "standard_errors": "Rough allowances for tied endings, a field in a slab, charge in r²SCAN's bands or a semimetal's gap on the k-mesh. They aren't statistical, and leave out the method's own error."}, "search": ["the learned potential PET-MAD, with D3's dispersion, relaxed 30 placings of 2 pairs of endings, and has a work of separation of 3.29 J/m² for this one", "SrSb₂O₆ ends, before relaxing and in one cell of its face, in O₂, SbO at 0.7 Å, SrO at 1.3 Å, Sb at 1.7 Å", "W ends, before relaxing and in one cell of its face, in W, W₂ at 0.9 Å, W₂ at 1.8 Å, W₂ at 2.7 Å (the cut goes through a plane of W₂, and leaves it partly filled, with W)"], "other_endings": ["in the same DFT with W ending in W₂, W₂ at 0.9 Å, W₂ at 1.8 Å, W₂ at 2.7 Å, which ranks 0.35 J/m² behind: electron barrier 0.56 eV, hole barrier 4.30 eV, dipole +0.15 eV and work of separation 3.43 J/m², with a bare work function of 4.63 eV for W and W–O nearest across (its joined cell's furthest atom, of O, moved 2.31 Å; less sure, for a rearranged joined cell and the start of a reaction or of mixing)", "another pair of endings ties with the first, in this ranking or in the potential's alone, so its values could have come first"], "bonding": "shortest distance across 1.77 Å (W–O, the film's atom first); contacts within 1.17 times their covalent radii and 0.7 Å of both atoms' shortest: W–O 14.8 per nm² at 1.77–2.28 Å, W–Sb 4.0 per nm² at 2.74–2.90 Å", "structure": {"cell_A": [[5.286, 0.0, 0.0], [0.0, 14.079, 0.0], [0.0, 0.0, 48.0]], "symbols": "O O Sb O Sr O Sb O O O O Sb O Sr O Sb O O O O Sb O Sr O Sb O O O O Sb O Sr O Sb O O O O Sb O Sr O Sb O O O O Sb O Sr O Sb O O O O Sb O Sr O Sb O O O O Sb O Sr O Sb O O O O Sb O Sr O Sb O O O O Sb O Sr O Sb O O O O Sb O Sr O Sb O O O O Sb O Sr O Sb O O W W W W W W W W W W W W W W W W W W W W W W W W W W W W W W W W W W W W W W W W W W W W W W W W W W W W W W W W W W W W W W W W", "substrate_atoms": 108, "positions_from_the_learned_potential_A": [[3.73, 3.11, 6.6], [4.78, 0.35, 6.64], [5.24, 2.03, 7.29], [0.98, 3.77, 7.33], [0.15, 6.21, 7.66], [1.72, 1.43, 8.03], [2.66, 3.19, 8.25], [3.3, 5.04, 8.69], [4.27, 2.21, 8.99], [0.99, 6.16, 10.01], [1.96, 3.38, 10.12], [2.64, 5.19, 10.58], [3.63, 6.9, 10.9], [0.02, 2.18, 11.22], [4.29, 4.48, 11.47], [0.0, 6.19, 11.75], [3.29, 0.98, 12.19], [1.65, 5.22, 12.32], [1.0, 2.1, 13.5], [4.64, 6.34, 13.63], [2.64, 1.13, 14.07], [3.64, 2.84, 14.36], [2.64, 5.15, 14.65], [4.29, 0.42, 14.94], [0.0, 2.12, 15.23], [0.65, 3.96, 15.67], [1.65, 1.15, 15.8], [3.64, 5.08, 16.98], [4.64, 2.28, 17.11], [5.29, 4.11, 17.55], [1.0, 5.81, 17.84], [2.64, 1.09, 18.13], [1.65, 3.4, 18.42], [2.64, 5.1, 18.71], [3.29, 6.93, 19.15], [4.29, 4.13, 19.28], [3.64, 1.02, 20.46], [1.99, 5.25, 20.59], [5.29, 0.05, 21.03], [0.97, 1.75, 21.4], [0.02, 4.07, 21.69], [4.27, 6.46, 22.07], [2.64, 1.01, 22.2], [3.32, 2.81, 22.69], [4.26, 14.02, 22.72], [1.22, 3.83, 24.33], [2.08, 1.03, 24.13], [2.85, 2.79, 24.65], [3.81, 4.53, 24.94], [5.24, 13.77, 24.9], [4.59, 2.1, 25.23], [0.1, 3.84, 25.99], [1.08, 5.99, 26.04], [2.24, 2.59, 26.59], [1.09, 10.15, 6.6], [2.14, 7.38, 6.64], [2.6, 9.07, 7.29], [3.63, 10.81, 7.33], [2.79, 13.25, 7.66], [4.36, 8.47, 8.03], [0.02, 10.23, 8.25], [0.66, 12.08, 8.69], [1.63, 9.25, 8.99], [3.63, 13.19, 10.01], [4.6, 10.42, 10.12], [0.0, 12.23, 10.58], [0.99, 13.94, 10.9], [2.66, 9.22, 11.22], [1.65, 11.52, 11.47], [2.64, 13.23, 11.75], [0.65, 8.02, 12.19], [4.29, 12.25, 12.32], [3.64, 9.14, 13.5], [1.99, 13.38, 13.63], [5.29, 8.17, 14.07], [1.0, 9.87, 14.36], [-0.0, 12.19, 14.65], [1.65, 7.46, 14.94], [2.64, 9.16, 15.23], [3.29, 11.0, 15.67], [4.29, 8.19, 15.8], [1.0, 12.12, 16.98], [1.99, 9.31, 17.11], [2.64, 11.15, 17.55], [3.64, 12.85, 17.84], [-0.0, 8.12, 18.13], [4.29, 10.44, 18.42], [0.0, 12.14, 18.71], [0.65, 13.97, 19.15], [1.65, 11.17, 19.28], [1.0, 8.06, 20.46], [4.64, 12.29, 20.59], [2.64, 7.09, 21.03], [3.61, 8.83, 21.35], [2.65, 11.12, 21.46], [1.62, 13.39, 21.94], [0.02, 8.22, 22.2], [0.65, 10.06, 22.56], [1.65, 7.16, 22.75], [4.76, 11.11, 25.27], [4.88, 8.36, 24.15], [0.87, 9.88, 24.68], [1.7, 12.55, 26.13], [3.1, 6.76, 24.65], [3.15, 7.76, 27.08], [4.43, 10.62, 27.42], [3.85, 0.09, 26.95], [0.67, 9.14, 26.9], [4.57, 10.12, 41.4], [1.93, 3.7, 40.74], [4.6, 6.02, 40.58], [0.61, 8.41, 39.75], [3.24, 8.41, 39.74], [1.92, 5.74, 39.2], [4.56, 4.03, 39.11], [4.56, 6.63, 38.11], [1.92, 10.18, 38.14], [1.91, 7.47, 37.28], [4.56, 9.3, 37.25], [0.6, 4.88, 36.41], [3.24, 4.87, 36.41], [1.92, 9.27, 35.51], [4.56, 7.51, 35.51], [4.56, 10.15, 34.63], [1.91, 6.63, 34.63], [1.92, 3.99, 33.75], [4.56, 5.74, 33.75], [0.58, 8.38, 32.87], [3.22, 8.39, 32.87], [1.89, 5.77, 31.99], [4.55, 3.94, 31.98], [4.51, 6.62, 31.13], [1.92, 10.14, 31.11], [1.82, 7.63, 30.21], [4.54, 9.18, 30.18], [0.52, 4.82, 29.48], [3.17, 4.91, 29.47], [2.08, 9.37, 28.34], [4.48, 7.25, 28.48], [1.67, 6.52, 27.7], [4.57, 3.08, 41.4], [1.93, 10.74, 40.74], [4.6, 13.06, 40.58], [0.61, 1.37, 39.75], [3.24, 1.37, 39.74], [1.92, 12.78, 39.2], [4.56, 11.07, 39.11], [4.56, 13.67, 38.11], [1.92, 3.14, 38.14], [1.91, 0.43, 37.28], [4.56, 2.26, 37.25], [0.6, 11.92, 36.41], [3.24, 11.91, 36.41], [1.92, 2.23, 35.51], [4.56, 0.47, 35.51], [4.56, 3.11, 34.63], [1.91, 13.67, 34.63], [1.92, 11.03, 33.75], [4.56, 12.78, 33.75], [0.6, 1.35, 32.85], [3.25, 1.35, 32.87], [1.95, 12.82, 31.99], [4.58, 10.99, 32.01], [4.62, 13.7, 31.13], [1.92, 3.1, 31.14], [2.0, 0.59, 30.17], [4.56, 2.19, 30.08], [0.58, 11.87, 29.48], [3.19, 11.97, 29.56], [1.8, 2.49, 28.45], [4.97, 0.21, 28.48], [2.16, 13.43, 27.59]], "relaxed_positions_A": [[3.73, 3.11, 6.6], [4.78, 0.35, 6.64], [5.24, 2.03, 7.29], [0.98, 3.77, 7.33], [0.15, 6.21, 7.66], [1.72, 1.43, 8.03], [2.66, 3.19, 8.25], [3.3, 5.04, 8.69], [4.27, 2.21, 8.99], [0.99, 6.16, 10.01], [1.96, 3.38, 10.12], [2.64, 5.19, 10.58], [3.63, 6.9, 10.9], [0.02, 2.18, 11.22], [4.29, 4.48, 11.47], [0.0, 6.19, 11.75], [3.29, 0.98, 12.19], [1.65, 5.22, 12.32], [1.0, 2.1, 13.5], [4.64, 6.34, 13.63], [2.64, 1.13, 14.07], [3.64, 2.84, 14.36], [2.64, 5.15, 14.65], [4.29, 0.42, 14.94], [0.0, 2.12, 15.23], [0.65, 3.96, 15.67], [1.65, 1.15, 15.8], [3.64, 5.08, 16.98], [4.64, 2.28, 17.11], [5.29, 4.11, 17.55], [1.0, 5.81, 17.84], [2.64, 1.09, 18.13], [1.65, 3.4, 18.42], [2.64, 5.1, 18.71], [3.29, 6.93, 19.15], [4.29, 4.13, 19.28], [3.64, 1.02, 20.46], [1.99, 5.25, 20.59], [5.29, 0.05, 21.03], [0.97, 1.75, 21.35], [0.01, 4.05, 21.78], [4.24, 6.43, 22.05], [2.62, 1.03, 22.19], [3.24, 2.83, 22.69], [4.26, 14.11, 22.7], [1.05, 3.75, 24.29], [2.04, 1.01, 24.12], [2.71, 2.81, 24.65], [3.71, 4.53, 24.83], [4.89, 13.75, 24.95], [4.41, 2.09, 25.29], [-0.05, 3.82, 26.0], [1.36, 5.71, 26.15], [2.02, 2.67, 26.63], [1.09, 10.15, 6.6], [2.14, 7.38, 6.64], [2.6, 9.07, 7.29], [3.63, 10.81, 7.33], [2.79, 13.25, 7.66], [4.36, 8.47, 8.03], [0.02, 10.23, 8.25], [0.66, 12.08, 8.69], [1.63, 9.25, 8.99], [3.63, 13.19, 10.01], [4.6, 10.42, 10.12], [0.0, 12.23, 10.58], [0.99, 13.94, 10.9], [2.66, 9.22, 11.22], [1.65, 11.52, 11.47], [2.64, 13.23, 11.75], [0.65, 8.02, 12.19], [4.29, 12.25, 12.32], [3.64, 9.14, 13.5], [1.99, 13.38, 13.63], [5.29, 8.17, 14.07], [1.0, 9.87, 14.36], [0.0, 12.19, 14.65], [1.65, 7.46, 14.94], [2.64, 9.16, 15.23], [3.29, 11.0, 15.67], [4.29, 8.19, 15.8], [1.0, 12.12, 16.98], [1.99, 9.31, 17.11], [2.64, 11.15, 17.55], [3.64, 12.85, 17.84], [0.0, 8.12, 18.13], [4.29, 10.44, 18.42], [0.0, 12.14, 18.71], [0.65, 13.97, 19.15], [1.65, 11.17, 19.28], [1.0, 8.06, 20.46], [4.64, 12.29, 20.59], [2.64, 7.09, 21.03], [3.64, 8.8, 21.3], [2.83, 11.17, 21.76], [1.63, 13.4, 21.9], [0.02, 8.17, 22.17], [0.82, 9.92, 22.55], [1.6, 7.08, 22.74], [4.19, 11.43, 24.04], [4.68, 8.42, 24.05], [0.27, 10.21, 24.52], [1.39, 12.58, 26.21], [3.01, 6.79, 24.66], [3.05, 7.93, 27.16], [4.37, 10.57, 27.69], [3.58, 0.23, 27.06], [0.6, 8.15, 27.26], [4.55, 10.2, 41.53], [1.91, 3.77, 40.87], [4.58, 6.09, 40.71], [0.59, 8.48, 39.88], [3.21, 8.48, 39.87], [1.9, 5.81, 39.33], [4.54, 4.1, 39.24], [4.54, 6.71, 38.24], [1.89, 10.25, 38.27], [1.89, 7.54, 37.41], [4.53, 9.37, 37.38], [0.57, 4.95, 36.54], [3.21, 4.95, 36.54], [1.89, 9.34, 35.64], [4.53, 7.58, 35.64], [4.54, 10.22, 34.76], [1.89, 6.7, 34.76], [1.89, 4.06, 33.88], [4.54, 5.82, 33.88], [0.56, 8.48, 32.99], [3.2, 8.48, 32.99], [1.87, 5.84, 32.16], [4.54, 4.0, 32.12], [4.51, 6.69, 31.26], [1.86, 10.23, 31.23], [1.85, 7.66, 30.35], [4.48, 9.23, 30.26], [0.51, 4.9, 29.6], [3.16, 4.94, 29.62], [1.82, 9.3, 28.5], [4.44, 7.33, 28.52], [1.69, 6.54, 27.71], [4.55, 3.16, 41.53], [1.91, 10.81, 40.87], [4.58, 13.13, 40.71], [0.59, 1.44, 39.88], [3.21, 1.44, 39.87], [1.9, 12.85, 39.33], [4.54, 11.14, 39.24], [4.54, 13.75, 38.24], [1.89, 3.21, 38.27], [1.89, 0.5, 37.41], [4.53, 2.33, 37.38], [0.57, 11.99, 36.54], [3.21, 11.99, 36.54], [1.89, 2.3, 35.64], [4.53, 0.54, 35.64], [4.54, 3.18, 34.76], [1.89, 13.74, 34.76], [1.89, 11.1, 33.88], [4.54, 12.86, 33.88], [0.6, 1.43, 33.0], [3.25, 1.43, 33.0], [1.93, 12.92, 32.13], [4.53, 11.07, 32.11], [4.57, 13.79, 31.26], [1.91, 3.17, 31.29], [1.94, 0.64, 30.29], [4.58, 2.28, 30.2], [0.52, 12.0, 29.64], [3.11, 12.05, 29.62], [1.84, 2.64, 28.56], [4.79, 0.27, 28.55], [1.92, 13.5, 27.63]], "largest_force_eV_per_A": 0.083}, "notes_on_the_results": {"warnings": ["The joined cell has rearranged, moving an atom of Sb in SrSb₂O₆ by 2.7 Å, and another search could end elsewhere.", "The crystals have begun to react or mix, and the values include that. These atoms have lost at least half of their shortest bonds to their own crystal, and are bonded to the other: 4 O of SrSb₂O₆ (from Sb to W) and 1 Sb of SrSb₂O₆ (from O to W)."]}, "run_times": ["structure search with the learned potential PET-MAD and D3 (172 atoms): 516 s on 16 vCPUs (Intel Xeon).", "r²SCAN+rVV10 potentials and edges of a bulk crystal in our DFT code (9 atoms): 5 s on 16 vCPUs (AMD EPYC).", "HSE06 band edges of a bulk crystal in our DFT code (9 atoms): 9 s on 16 vCPUs (AMD EPYC).", "r²SCAN+rVV10 relaxation of a slab in our DFT code, 5 runs (64 to 172 atoms): 158 to 2,722 s each on 16 vCPUs (AMD EPYC, Intel Xeon).", "r²SCAN+rVV10 single point of a slab in our DFT code, 5 runs (64 to 172 atoms): 76 to 635 s each on 16 vCPUs (AMD EPYC, Intel Xeon)."]}